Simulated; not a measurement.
{"formula": "FrAgF3", "space_group": "I4/mcm", "property": "band gap", "method": {"name": "HSE06, without phonons or spin–orbit coupling, but for the values that name the coupling", "program": "dft", "known_error": "We have no test on such magnets, and in our tests on 44 magnetic insulators of 3d metals HSE06 missed the measured gap by 0.7 eV on average."}, "notes": ["Whether the gap is direct is judged in the zone of the magnetic cell, which is twice as large as the crystal's primitive cell and folds its bands.", "That is with the moments along c, and is only an estimate, since a magnet's band edges may be other states in the two methods.", "The remaining notes are on the crystal's structure and ground state.", "Nearly all the compounds of Fr from which the hull is built are copies of like elements' compounds, so a missing competing phase is likelier than usual.", "r²SCAN can choose the wrong magnetic order, or give one to a crystal that really has none."], "structure": {"cell": {"a": 6.573, "c": 8.608}, "sites": [["Fr", "4a", 0, 0, 0.25], ["Ag", "4d", 0, 0.5, 0], ["F", "4b", 0, 0.5, 0.25], ["F", "8h", 0.2228, 0.7228, 0]], "relaxed_in": "r²SCAN", "starting_structure": "a guess, made by putting other elements into another crystal's structure, with its cell estimated from like compounds, by learned potentials and a fit to DFT's volumes"}, "values": {"band_gap_eV": 2.12, "gap_type": "direct", "least_direct_gap_eV": 2.12, "band_gap_with_spin_orbit_eV": 2.12, "sizes_of_the_largest_moments_within_atomic_spheres_μB": {"Ag": 0.57, "F": 0.1}}, "ground_state": {"method": "r²SCAN", "program": "dft", "energy_above_hull_meV_per_atom": 0, "band_gap_eV": 0.33, "band_gap_with_spin_orbit_eV": 0.33, "magnetic_order": "antiferromagnetic"}, "notes_on_the_results": {"notes": ["Spin–orbit coupling doesn't change the gap in r²SCAN on this structure, and so is taken not to change HSE06's.", "The coupling changes the ground state's gap by at most a third, and on average narrows its direct gaps by under a third of the least one, so the bands are taken not to be inverted by it."]}, "run_times": {"this_property": ["HSE06 single point with band energies (20 atoms, 18 k-points, bands at 2 k-points, spin-polarised): 18 s on 32 vCPUs (Intel Xeon)."]}}